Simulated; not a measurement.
{"material": "Fm-3m AgBr(111) on P2₁/c GeS₂(001)", "family": "junctions of semiconductors and insulators", "design": {"substrate": "GeS2", "film": "AgBr", "fit": 1}, "method": "One abrupt interface between two stoichiometric slabs in vacuum, at 0 K, with the film strained to the substrate. Indices are on the axes of each space group's standard setting. Each crystal was relaxed beforehand in r²SCAN+rVV10 in VASP. The learned potential PET-MAD ranked its faces and endings, and with D3 chose the arrangement, and but for magnetic metals and some other magnets set the film's thinning and inner displacements and each slab's far face, which DFT holds as they are. r²SCAN+rVV10 in our DFT code (PAW, 480 eV, dipole correction) relaxed up to 6 Å on each side of the interface, and the same atoms of each slab alone, for up to three pairs of endings. The values are those of the pair with the highest work of separation less the cost of its two cuts, which is the potential's less what the bare slabs gain in DFT. Band edges are those of the unstrained bulk crystals in HSE06, plus any spin–orbit shift from r²SCAN in VASP, lined up by the atoms' potentials in each slab's middle, and followed to the interface along any field there.", "check_against_measurements": {"summary": "The valence offsets were compared with published measurements on 103 pairs, whatever face was measured, and the conduction offsets on 40, many of them derived from measured gaps. They were 0.91 and 0.93 eV off (root mean square). Half of the valence offsets were within 0.38 eV, but 19 missed by over 1 eV, and the worst by 3.9 eV. Sorted afterwards, those with a face that is said to be made neutral by a partly filled plane, or with a warning of a field, did no better than predicting no change, and those with a gap of over 6 eV were about 1.2 eV off. The work and the dipole are unchecked. About a fifth of the library was added after this comparison: most of its magnets, ordered alloys and semimetals, every crystal of over 24 atoms, and those with Pr, Nd or a noble gas.", "properties": {"valence offset": {"bar": "missed, with a mean error in a change of 0.92 eV, against a bar of 0.35 and 1.76 for predicting no change", "least_change_taken_as_resolved": "0.95 eV"}, "conduction offset": {"bar": "missed, with a mean error in a change of 0.70 eV, against a bar of 0.35 and 1.42 for predicting no change", "least_change_taken_as_resolved": "0.95 eV"}}}, "known_limit": "Our DFT code often warns that a k-mesh, which is shifted off Γ, lacks the crystal's symmetry. For 107 bulk crystals with that warning, the HSE06 gaps were within 0.1 eV of VASP's. Its effect on the slabs is untested.", "warnings": ["Only those faces of GeS₂ that have small cells were tried, so it may have one of lower energy.", "Nothing tests how far the two crystals would react in time, or whether this interface could be grown. Other faces, endings or oxygen contents can give very different values."], "caution": "Some of these results are doubtful; see the notes after them.", "substrate": {"formula": "GeS2", "space_group": "P2_1/c", "lattice_lengths_A": [6.717, 16.117, 11.461], "face": "(001)", "cells_in_the_ending": 1, "outer_planes_before_relaxing": "S₅, S at 0.5 Å, Ge₄S₂ at 1.3 Å, Ge₄S₂ at 2.2 Å", "on_the_relaxed_bare_face": "each element's outermost atom lies at a depth of 0.0 Å for S and 1.3 Å for Ge", "hse06_gap_eV": 3.46, "r2scan_rvv10_gap_without_spin_orbit_coupling_eV": 2.72, "spin_orbit_coupling_included": true, "bare_ionisation_energy_eV": 7.12, "bare_electron_affinity_eV": 3.67}, "film": {"formula": "AgBr", "space_group": "Fm-3m", "lattice_lengths_A": [5.74, 5.74, 5.74], "face": "(111)", "cells_in_the_ending": 2, "outer_planes_before_relaxing": "Ag, Br₂ at 1.7 Å", "on_the_relaxed_bare_face": "each element's outermost atom lies at a depth of 0.0 Å for Br and 1.1 Å for Ag", "note": "The lattice lengths are the unstrained crystal's, and the bare levels the strained film's.", "hse06_gap_eV": 1.94, "r2scan_rvv10_gap_without_spin_orbit_coupling_eV": 1.24, "spin_orbit_coupling_included": true, "bare_ionisation_energy_eV": 6.36, "bare_electron_affinity_eV": 4.42}, "fit": "8 cells of AgBr(111) on 1 of GeS₂(001), with [11-2] along [100], in 108.3 Å² and 208 atoms; the film is strained by −0.7% and −4.5% in the plane and +4.1% along its normal", "values": {"valence_offset_eV": 1.9, "conduction_offset_eV": 0.39, "work_of_separation_J_per_m2": 0.35, "shortest_distance_across_A": 2.51, "interface_dipole_eV": 1.14, "alignment": "staggered (type II), with the lower conduction edge in GeS₂ and the higher valence edge in AgBr"}, "standard_errors": {}, "definitions": {"valence_offset_eV": "The film's valence edge less the substrate's.", "conduction_offset_eV": "The film's conduction edge less the substrate's.", "work_of_separation_J_per_m2": "The energy to part the interface into two relaxed slabs, with the film still strained.", "shortest_distance_across_A": "The shortest distance between an atom of the substrate and one of the film.", "interface_dipole_eV": "How far joining raises the film's levels against the substrate's, from where a common vacuum level puts them."}, "search": ["the learned potential PET-MAD, with D3's dispersion, relaxed 32 placings of 2 pairs of endings, and has a work of separation of 0.42 J/m² for this one", "GeS₂ ends, before relaxing and in one cell of its face, in S₅, S at 0.5 Å, Ge₄S₂ at 1.3 Å, Ge₄S₂ at 2.2 Å", "AgBr(111) is made neutral by a partly filled outer plane, and ends, before relaxing and in 2 cells of its face, in Ag, Br₂ at 1.7 Å"], "other_endings": ["in the same DFT with AgBr ending in Br, Ag₂ at 1.7 Å, which ranks 0.20 J/m² behind: valence offset +0.27 eV, conduction offset −1.24 eV, dipole −0.03 eV and work of separation 0.16 J/m², with a bare ionisation energy of 6.82 eV for AgBr and Br–S nearest across (its joined cell's furthest atom, of Br, moved 0.67 Å)"], "bonding": "shortest distance across 2.51 Å (Ag–S, the film's atom first); contacts within 1.17 times their covalent radii and 0.7 Å of both atoms' shortest: Ag–S 3.7 per nm² at 2.51–2.87 Å", "structure": {"cell_A": [[6.717, 0.0, 0.0], [0.0, 16.117, 0.0], [0.0, 0.0, 60.48]], "symbols": "S S S S S S S Ge S Ge Ge Ge Ge Ge Ge S Ge S S S S S S S S S S S S S S Ge S Ge Ge Ge Ge Ge Ge S Ge S S S S S S S S S S S S S S Ge S Ge Ge Ge Ge Ge Ge S Ge S S S S S S S S S S S S S S Ge S Ge Ge Ge Ge Ge Ge S Ge S S S S S S S Ag Br Br Ag Ag Br Br Ag Ag Br Br Ag Ag Br Br Ag Ag Br Br Ag Ag Br Br Ag Ag Br Br Ag Ag Br Br Ag Ag Br Br Ag Ag Br Br Ag Ag Br Br Ag Ag Br Br Ag Ag Br Br Ag Ag Br Br Ag Ag Br Br Ag Ag Br Br Ag Ag Br Br Ag Ag Br Br Ag Ag Br Br Ag Ag Br Br Ag Ag Br Br Ag Ag Br Br Ag Ag Br Br Ag Ag Br Br Ag Ag Br Br Ag Ag Br Br Ag Ag Br Br Ag Ag Br Br Ag", "substrate_atoms": 96, "positions_from_the_learned_potential_A": [[4.19, 5.24, 7.81], [0.81, 5.28, 7.82], [2.17, 1.76, 7.97], [5.54, 8.61, 8.1], [1.5, 14.32, 8.17], [4.84, 12.15, 8.25], [4.79, 15.66, 9.09], [2.59, 16.02, 9.12], [1.43, 10.85, 9.16], [2.5, 5.55, 9.22], [5.95, 10.47, 9.23], [5.85, 4.9, 9.24], [1.46, 12.94, 9.9], [1.34, 2.41, 9.94], [4.8, 13.6, 9.92], [5.87, 2.81, 10.0], [4.72, 7.97, 10.08], [2.52, 7.59, 10.12], [2.47, 4.09, 10.88], [5.81, 6.24, 11.0], [1.76, 0.55, 11.09], [5.15, 9.83, 11.21], [6.5, 13.31, 11.31], [3.11, 13.29, 11.33], [4.13, 2.71, 13.61], [0.73, 2.72, 13.63], [2.06, 6.24, 13.7], [5.47, 15.53, 13.88], [1.42, 9.82, 13.9], [4.75, 11.99, 14.06], [4.7, 8.47, 14.79], [2.5, 8.1, 14.84], [1.36, 13.26, 14.94], [2.43, 2.44, 15.01], [5.88, 13.65, 15.02], [5.77, 3.1, 15.04], [1.38, 11.16, 15.66], [1.26, 5.59, 15.69], [4.72, 10.5, 15.7], [5.79, 5.2, 15.76], [4.64, 0.04, 15.86], [2.45, 0.41, 15.92], [2.4, 3.93, 16.65], [5.72, 1.76, 16.81], [1.68, 7.47, 16.82], [5.08, 14.3, 17.01], [6.42, 10.77, 17.08], [3.02, 10.77, 17.1], [4.04, 5.35, 19.34], [0.64, 5.34, 19.36], [1.98, 1.82, 19.43], [5.38, 8.65, 19.61], [1.33, 14.36, 19.63], [4.66, 12.19, 19.79], [4.61, 15.71, 20.52], [2.42, 16.08, 20.57], [1.27, 10.92, 20.67], [2.34, 5.62, 20.74], [5.8, 10.52, 20.75], [5.68, 4.96, 20.77], [1.29, 13.01, 21.39], [1.18, 2.46, 21.42], [4.63, 13.68, 21.42], [5.7, 2.86, 21.49], [4.56, 8.02, 21.59], [2.36, 7.65, 21.65], [2.31, 4.13, 22.38], [5.64, 6.3, 22.54], [1.59, 0.59, 22.55], [5.0, 9.88, 22.74], [6.33, 13.4, 22.81], [2.93, 13.41, 22.83], [3.99, 2.78, 25.21], [0.64, 2.76, 25.23], [1.9, 6.21, 25.24], [5.24, 15.58, 25.31], [1.29, 9.81, 25.3], [4.57, 12.01, 25.46], [4.57, 8.47, 26.24], [2.37, 8.11, 26.28], [1.22, 13.28, 26.24], [2.32, 2.54, 26.64], [5.75, 13.68, 26.34], [5.66, 3.16, 26.62], [1.2, 11.21, 27.02], [1.09, 5.65, 27.24], [4.63, 10.52, 27.08], [5.63, 5.24, 27.38], [4.59, 0.09, 27.35], [2.4, 0.53, 27.68], [2.23, 4.02, 28.3], [5.71, 1.75, 28.34], [1.52, 7.57, 28.3], [5.17, 14.34, 28.43], [6.29, 10.86, 28.49], [2.89, 10.89, 28.47], [1.78, 3.55, 52.36], [4.25, 3.57, 51.81], [0.21, 1.54, 52.67], [6.53, 3.54, 50.29], [2.94, 1.56, 50.43], [1.98, 3.57, 48.6], [5.36, 1.55, 48.53], [4.25, 3.56, 46.84], [0.9, 1.54, 46.84], [6.49, 3.56, 45.11], [3.13, 1.54, 45.11], [2.02, 3.56, 43.39], [5.37, 1.54, 43.39], [4.25, 3.56, 41.67], [0.9, 1.54, 41.67], [6.49, 3.56, 39.94], [3.13, 1.54, 39.94], [2.02, 3.56, 38.22], [5.37, 1.54, 38.22], [4.25, 3.56, 36.49], [0.9, 1.54, 36.49], [6.51, 3.59, 34.85], [3.17, 1.54, 34.84], [2.02, 3.39, 33.02], [5.34, 1.66, 33.05], [4.35, 3.72, 31.37], [0.88, 1.43, 31.47], [3.21, 1.52, 30.04], [1.78, 7.58, 52.36], [4.25, 7.6, 51.81], [0.21, 5.57, 52.67], [6.53, 7.57, 50.29], [2.94, 5.58, 50.43], [1.98, 7.6, 48.6], [5.36, 5.58, 48.53], [4.25, 7.59, 46.84], [0.9, 5.57, 46.84], [6.49, 7.59, 45.11], [3.13, 5.57, 45.11], [2.02, 7.59, 43.39], [5.37, 5.57, 43.39], [4.25, 7.59, 41.67], [0.9, 5.57, 41.67], [6.49, 7.59, 39.94], [3.13, 5.57, 39.94], [2.02, 7.59, 38.22], [5.37, 5.57, 38.22], [4.25, 7.59, 36.49], [0.9, 5.57, 36.49], [6.51, 7.57, 34.75], [3.17, 5.59, 34.75], [2.29, 7.6, 32.96], [5.1, 6.06, 32.78], [5.17, 7.73, 30.15], [0.89, 5.54, 31.6], [3.16, 6.15, 30.51], [1.78, 11.61, 52.36], [4.25, 11.63, 51.81], [0.21, 9.6, 52.67], [6.53, 11.6, 50.29], [2.94, 9.61, 50.43], [1.98, 11.63, 48.6], [5.36, 9.61, 48.53], [4.25, 11.62, 46.84], [0.9, 9.6, 46.84], [6.49, 11.62, 45.11], [3.13, 9.6, 45.11], [2.02, 11.62, 43.39], [5.37, 9.6, 43.39], [4.25, 11.62, 41.67], [0.9, 9.6, 41.67], [6.49, 11.62, 39.94], [3.13, 9.6, 39.94], [2.02, 11.62, 38.22], [5.37, 9.6, 38.22], [4.25, 11.62, 36.49], [0.9, 9.6, 36.49], [6.54, 11.61, 34.9], [3.19, 9.55, 34.84], [1.79, 12.21, 32.9], [5.02, 9.05, 32.77], [4.37, 11.6, 31.76], [0.91, 9.77, 31.81], [3.03, 9.12, 30.54], [1.78, 15.64, 52.36], [4.25, 15.66, 51.81], [0.21, 13.63, 52.67], [6.53, 15.63, 50.29], [2.94, 13.64, 50.43], [1.98, 15.66, 48.6], [5.36, 13.63, 48.53], [4.25, 15.65, 46.84], [0.9, 13.63, 46.84], [6.49, 15.65, 45.11], [3.13, 13.63, 45.11], [2.02, 15.65, 43.39], [5.37, 13.63, 43.39], [4.25, 15.65, 41.67], [0.9, 13.63, 41.67], [6.49, 15.65, 39.94], [3.13, 13.63, 39.94], [2.02, 15.65, 38.22], [5.37, 13.63, 38.22], [4.25, 15.65, 36.49], [0.9, 13.63, 36.49], [6.54, 15.64, 34.81], [3.19, 13.65, 34.83], [1.8, 15.26, 32.83], [5.88, 13.62, 32.93], [4.31, 15.61, 31.59], [0.95, 13.64, 30.68], [3.37, 13.24, 29.71]], "relaxed_positions_A": [[4.19, 5.24, 7.81], [0.81, 5.28, 7.82], [2.17, 1.76, 7.97], [5.54, 8.61, 8.1], [1.5, 14.32, 8.17], [4.84, 12.15, 8.25], [4.79, 15.66, 9.09], [2.59, 16.02, 9.12], [1.43, 10.85, 9.16], [2.5, 5.55, 9.22], [5.95, 10.47, 9.23], [5.85, 4.9, 9.24], [1.46, 12.94, 9.9], [1.34, 2.41, 9.94], [4.8, 13.6, 9.92], [5.87, 2.81, 10.0], [4.72, 7.97, 10.08], [2.52, 7.59, 10.12], [2.47, 4.09, 10.88], [5.81, 6.24, 11.0], [1.76, 0.55, 11.09], [5.15, 9.83, 11.21], [6.5, 13.31, 11.31], [3.11, 13.29, 11.33], [4.13, 2.71, 13.61], [0.73, 2.72, 13.63], [2.06, 6.24, 13.7], [5.47, 15.53, 13.88], [1.42, 9.82, 13.9], [4.75, 11.99, 14.06], [4.7, 8.47, 14.79], [2.5, 8.1, 14.84], [1.36, 13.26, 14.94], [2.43, 2.44, 15.01], [5.88, 13.65, 15.02], [5.77, 3.1, 15.04], [1.38, 11.16, 15.66], [1.26, 5.59, 15.69], [4.72, 10.5, 15.7], [5.79, 5.2, 15.76], [4.64, 0.04, 15.86], [2.45, 0.41, 15.92], [2.4, 3.93, 16.65], [5.72, 1.76, 16.81], [1.68, 7.47, 16.82], [5.08, 14.3, 17.01], [6.42, 10.77, 17.08], [3.02, 10.77, 17.1], [4.04, 5.35, 19.34], [0.64, 5.34, 19.36], [1.98, 1.82, 19.43], [5.38, 8.65, 19.61], [1.33, 14.36, 19.63], [4.66, 12.19, 19.79], [4.61, 15.71, 20.52], [2.42, 16.08, 20.57], [1.27, 10.92, 20.67], [2.34, 5.62, 20.74], [5.8, 10.52, 20.75], [5.68, 4.96, 20.77], [1.29, 13.01, 21.39], [1.18, 2.46, 21.42], [4.63, 13.68, 21.42], [5.7, 2.86, 21.49], [4.56, 8.02, 21.59], [2.36, 7.65, 21.65], [2.31, 4.13, 22.38], [5.64, 6.3, 22.54], [1.59, 0.59, 22.55], [5.0, 9.88, 22.74], [6.33, 13.4, 22.81], [2.93, 13.41, 22.83], [4.01, 2.78, 25.2], [0.65, 2.76, 25.2], [1.9, 6.2, 25.26], [5.25, 15.59, 25.3], [1.27, 9.82, 25.3], [4.56, 12.02, 25.44], [4.54, 8.49, 26.19], [2.35, 8.12, 26.3], [1.22, 13.29, 26.21], [2.32, 2.55, 26.63], [5.74, 13.68, 26.35], [5.68, 3.15, 26.61], [1.2, 11.22, 27.02], [1.1, 5.66, 27.29], [4.61, 10.53, 27.08], [5.63, 5.23, 27.37], [4.59, 0.08, 27.35], [2.4, 0.53, 27.65], [2.22, 3.99, 28.31], [5.72, 1.74, 28.33], [1.51, 7.6, 28.31], [5.13, 14.32, 28.42], [6.27, 10.89, 28.48], [2.88, 10.89, 28.47], [1.78, 3.57, 52.35], [4.25, 3.59, 51.8], [0.2, 1.56, 52.66], [6.53, 3.56, 50.28], [2.93, 1.57, 50.42], [1.98, 3.59, 48.59], [5.36, 1.56, 48.52], [4.25, 3.57, 46.83], [0.89, 1.56, 46.83], [6.49, 3.57, 45.11], [3.13, 1.56, 45.11], [2.01, 3.57, 43.38], [5.37, 1.56, 43.38], [4.25, 3.57, 41.66], [0.89, 1.56, 41.66], [6.49, 3.57, 39.93], [3.13, 1.56, 39.93], [2.01, 3.57, 38.21], [5.37, 1.56, 38.21], [4.25, 3.57, 36.49], [0.89, 1.56, 36.49], [6.5, 3.63, 34.8], [3.14, 1.57, 34.8], [2.0, 3.44, 32.98], [5.35, 1.6, 33.11], [4.39, 3.64, 31.3], [0.85, 1.45, 31.44], [3.14, 1.5, 30.06], [1.78, 7.6, 52.35], [4.25, 7.62, 51.8], [0.2, 5.59, 52.66], [6.53, 7.59, 50.28], [2.93, 5.6, 50.42], [1.98, 7.62, 48.59], [5.36, 5.59, 48.52], [4.25, 7.6, 46.83], [0.89, 5.59, 46.83], [6.49, 7.6, 45.11], [3.13, 5.59, 45.11], [2.01, 7.6, 43.38], [5.37, 5.59, 43.38], [4.25, 7.6, 41.66], [0.89, 5.59, 41.66], [6.49, 7.6, 39.93], [3.13, 5.59, 39.93], [2.01, 7.6, 38.21], [5.37, 5.59, 38.21], [4.25, 7.6, 36.49], [0.89, 5.59, 36.49], [6.52, 7.6, 34.73], [3.15, 5.61, 34.66], [2.13, 7.66, 33.05], [5.38, 5.71, 33.03], [5.12, 7.78, 30.01], [0.9, 5.56, 31.37], [3.37, 6.16, 30.94], [1.78, 11.63, 52.35], [4.25, 11.65, 51.8], [0.2, 9.62, 52.66], [6.53, 11.62, 50.28], [2.93, 9.63, 50.42], [1.98, 11.65, 48.59], [5.36, 9.62, 48.52], [4.25, 11.63, 46.83], [0.89, 9.62, 46.83], [6.49, 11.63, 45.11], [3.13, 9.62, 45.11], [2.01, 11.63, 43.38], [5.37, 9.62, 43.38], [4.25, 11.63, 41.66], [0.89, 9.62, 41.66], [6.49, 11.63, 39.93], [3.13, 9.62, 39.93], [2.01, 11.63, 38.21], [5.37, 9.62, 38.21], [4.25, 11.63, 36.49], [0.89, 9.62, 36.49], [6.55, 11.62, 34.88], [3.23, 9.58, 34.79], [1.79, 12.19, 32.9], [5.01, 8.89, 32.77], [4.37, 11.55, 31.69], [0.84, 9.81, 31.73], [3.03, 9.09, 30.69], [1.78, 15.66, 52.35], [4.25, 15.68, 51.8], [0.2, 13.65, 52.66], [6.53, 15.65, 50.28], [2.93, 13.66, 50.42], [1.98, 15.68, 48.59], [5.36, 13.65, 48.52], [4.25, 15.66, 46.83], [0.89, 13.65, 46.83], [6.49, 15.66, 45.11], [3.13, 13.65, 45.11], [2.01, 15.66, 43.38], [5.37, 13.65, 43.38], [4.25, 15.66, 41.66], [0.89, 13.65, 41.66], [6.49, 15.66, 39.93], [3.13, 13.65, 39.93], [2.01, 15.66, 38.21], [5.37, 13.65, 38.21], [4.25, 15.66, 36.49], [0.89, 13.65, 36.49], [6.53, 15.66, 34.77], [3.2, 13.67, 34.76], [1.83, 15.32, 32.85], [5.78, 13.6, 33.01], [4.31, 15.6, 31.49], [0.89, 13.65, 30.7], [3.35, 13.32, 29.88]], "largest_force_eV_per_A": 0.055}, "notes_on_the_results": {"warnings": ["AgBr's bare levels, and so the dipole, are those of its partly filled plane, and may be far from a real surface's. So may the line-up, where the crystals hardly bond.", "The joined cell has rearranged, moving an atom of Br in AgBr by 1.6 Å, and another search could end elsewhere.", "Alone, the slab of AgBr has rearranged, moving an atom of Br by 2.1 Å. Its bare levels are that slab's, and the work is measured against it."]}, "run_times": ["structure search with the learned potential PET-MAD and D3 (208 atoms): 516 s on 16 vCPUs (AMD EPYC).", "r²SCAN+rVV10 potentials and edges of a bulk crystal in our DFT code, 2 runs (2 to 48 atoms): 5 to 17 s each on 16 vCPUs (AMD EPYC).", "HSE06 band edges of a bulk crystal in our DFT code (48 atoms): 70 s on 60 vCPUs (Intel Xeon).", "HSE06 band edges of a bulk crystal in our DFT code (2 atoms): 5 s on 16 vCPUs (AMD EPYC).", "r²SCAN+rVV10 relaxation of a slab in our DFT code, 2 runs (208 atoms): 511 to 1,155 s each on 60 vCPUs (Intel Xeon).", "r²SCAN+rVV10 single point of a slab in our DFT code, 2 runs (208 atoms): 192 to 372 s each on 60 vCPUs (Intel Xeon).", "r²SCAN+rVV10 relaxation of a slab in our DFT code, 3 runs (96 to 112 atoms): 59 to 276 s each on 16 vCPUs (AMD EPYC).", "r²SCAN+rVV10 single point of a slab in our DFT code, 3 runs (96 to 112 atoms): 70 to 172 s each on 16 vCPUs (AMD EPYC)."]}